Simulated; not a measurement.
{"material": "Ibam SiSe₂(110) on C2/m In₂Si₂O₇(110)", "family": "junctions of semiconductors and insulators", "design": {"substrate": "In2Si2O7", "film": "SiSe2", "fit": 1}, "method": "One abrupt interface between two stoichiometric slabs in vacuum, at 0 K, with the film strained to the substrate. Indices are on the axes of each space group's standard setting. Each crystal was relaxed beforehand in r²SCAN+rVV10 in VASP. The learned potential PET-MAD ranked its faces and endings, and with D3 chose the arrangement, and but for magnetic metals and some other magnets set the film's thinning and inner displacements and each slab's far face, which DFT holds as they are. r²SCAN+rVV10 in our DFT code (PAW, 480 eV, dipole correction) relaxed up to 6 Å on each side of the interface, and the same atoms of each slab alone, for up to three pairs of endings. The values are those of the pair with the highest work of separation less the cost of its two cuts, which is the potential's less what the bare slabs gain in DFT. Band edges are those of the unstrained bulk crystals in HSE06, plus any spin–orbit shift from r²SCAN in VASP, lined up by the atoms' potentials in each slab's middle, and followed to the interface along any field there.", "check_against_measurements": {"summary": "The valence offsets were compared with published measurements on 103 pairs, whatever face was measured, and the conduction offsets on 40, many of them derived from measured gaps. They were 0.91 and 0.93 eV off (root mean square). Half of the valence offsets were within 0.38 eV, but 19 missed by over 1 eV, and the worst by 3.9 eV. Sorted afterwards, those with a face that is said to be made neutral by a partly filled plane, or with a warning of a field, did no better than predicting no change, and those with a gap of over 6 eV were about 1.2 eV off. The work and the dipole are unchecked. About a fifth of the library was added after this comparison: most of its magnets, ordered alloys and semimetals, every crystal of over 24 atoms, and those with Pr, Nd or a noble gas.", "properties": {"valence offset": {"bar": "missed, with a mean error in a change of 0.92 eV, against a bar of 0.35 and 1.76 for predicting no change", "least_change_taken_as_resolved": "0.95 eV"}, "conduction offset": {"bar": "missed, with a mean error in a change of 0.70 eV, against a bar of 0.35 and 1.42 for predicting no change", "least_change_taken_as_resolved": "0.95 eV"}}}, "known_limit": "Our DFT code often warns that a k-mesh, which is shifted off Γ, lacks the crystal's symmetry. For 107 bulk crystals with that warning, the HSE06 gaps were within 0.1 eV of VASP's. Its effect on the slabs is untested.", "warnings": ["Nothing tests how far the two crystals would react in time, or whether this interface could be grown. Other faces, endings or oxygen contents can give very different values."], "substrate": {"formula": "In2Si2O7", "space_group": "C2/m", "lattice_lengths_A": [6.643, 8.621, 4.704], "face": "(110)", "cells_in_the_ending": 1, "outer_planes_before_relaxing": "O₂, In at 0.4 Å, Si at 0.9 Å, O at 1.6 Å", "on_the_relaxed_bare_face": "each element's outermost atom lies at a depth of 0.0 Å for O, 0.7 Å for In and 0.9 Å for Si", "hse06_gap_eV": 4.78, "r2scan_rvv10_gap_without_spin_orbit_coupling_eV": 3.6, "spin_orbit_coupling_included": true, "bare_ionisation_energy_eV": 8.74, "bare_electron_affinity_eV": 3.97}, "film": {"formula": "SiSe2", "space_group": "Ibam", "lattice_lengths_A": [6.008, 9.642, 5.851], "face": "(110)", "cells_in_the_ending": 1, "outer_planes_before_relaxing": "Se, Se at 1.3 Å, Si₂ at 1.7 Å, Se at 2.2 Å", "on_the_relaxed_bare_face": "each element's outermost atom lies at a depth of 0.0 Å for Se and 1.7 Å for Si", "note": "The lattice lengths are the unstrained crystal's, and the bare levels the strained film's.", "hse06_gap_eV": 2.66, "r2scan_rvv10_gap_without_spin_orbit_coupling_eV": 2.04, "spin_orbit_coupling_included": true, "bare_ionisation_energy_eV": 6.2, "bare_electron_affinity_eV": 3.55}, "fit": "3 cells of SiSe₂(110) on 4 of In₂Si₂O₇(110), with [1-1-3] along [1-14], in 101.5 Å² and 248 atoms; the film is strained by +4.5% and −2.6% in the plane and +0.0% along its normal", "values": {"valence_offset_eV": 1.67, "conduction_offset_eV": -0.45, "work_of_separation_J_per_m2": 0.26, "shortest_distance_across_A": 2.87, "interface_dipole_eV": -0.87, "alignment": "straddling (type I), with the lower conduction edge in SiSe₂ and the higher valence edge in SiSe₂"}, "standard_errors": {}, "definitions": {"valence_offset_eV": "The film's valence edge less the substrate's.", "conduction_offset_eV": "The film's conduction edge less the substrate's.", "work_of_separation_J_per_m2": "The energy to part the interface into two relaxed slabs, with the film still strained.", "shortest_distance_across_A": "The shortest distance between an atom of the substrate and one of the film.", "interface_dipole_eV": "How far joining raises the film's levels against the substrate's, from where a common vacuum level puts them."}, "search": ["the learned potential PET-MAD, with D3's dispersion, relaxed 32 placings, and has a work of separation of 0.24 J/m² for this one", "In₂Si₂O₇ ends, before relaxing and in one cell of its face, in O₂, In at 0.4 Å, Si at 0.9 Å, O at 1.6 Å", "SiSe₂ ends, before relaxing and in one cell of its face, in Se, Se at 1.3 Å, Si₂ at 1.7 Å, Se at 2.2 Å"], "other_endings": [], "bonding": "shortest distance across 2.87 Å (Se–In, the film's atom first); contacts within 1.17 times their covalent radii and 0.7 Å of both atoms' shortest: Se–In 2.0 per nm² at 2.87–2.95 Å", "structure": {"cell_A": [[8.674, 5.392, 0.0], [-1.469, 10.784, 0.0], [0.0, 0.0, 53.76]], "symbols": "O O In Si O O O Si In O O O O In Si O O O Si In O O O O In Si O O O Si In O O O O In Si O O O Si In O O O O In Si O O O Si In O O O O In Si O O O Si In O O O O In Si O O O Si In O O O O In Si O O O Si In O O O O In Si O O O Si In O O O O In Si O O O Si In O O O O In Si O O O Si In O O O O In Si O O O Si In O O O O In Si O O O Si In O O O O In Si O O O Si In O O O O In Si O O O Si In O O O O In Si O O O Si In O O Se Se Si Si Se Se Se Se Si Si Se Se Se Se Si Si Se Se Se Se Si Si Se Se Se Se Si Si Se Se Se Se Si Si Se Se Se Se Si Si Se Se Se Se Si Si Se Se Se Se Si Si Se Se Se Se Si Si Se Se Se Se Si Si Se Se Se Se Si Si Se Se", "substrate_atoms": 176, "positions_from_the_learned_potential_A": [[1.18, 11.16, 6.77], [8.26, 8.03, 6.55], [0.97, 4.0, 7.23], [1.92, 12.43, 7.48], [2.29, 2.64, 8.24], [2.88, 11.84, 8.67], [0.31, 4.26, 9.19], [-1.3, 10.86, 9.85], [1.77, 2.99, 10.3], [2.87, 4.82, 10.63], [1.07, 1.05, 10.81], [3.19, 2.23, 11.86], [0.6, 3.91, 11.86], [1.03, 11.06, 12.29], [4.11, 3.25, 12.74], [3.19, 4.39, 13.47], [0.15, 2.39, 13.88], [0.35, 11.19, 14.29], [0.89, 1.54, 15.03], [2.5, 4.51, 15.48], [2.94, 11.66, 15.9], [1.82, 2.55, 15.91], [3.92, 3.73, 17.04], [0.6, 10.8, 17.04], [1.77, 12.56, 17.47], [0.14, 4.75, 17.92], [-0.05, 0.49, 18.65], [0.88, 3.89, 19.06], [2.55, 1.9, 19.47], [1.63, 3.03, 20.21], [2.5, 11.4, 20.66], [0.43, 2.37, 21.08], [2.55, 4.05, 21.09], [-0.03, 5.23, 22.15], [1.4, 12.25, 22.32], [3.98, 3.3, 22.64], [0.12, 11.6, 23.1], [0.73, 2.02, 23.78], [0.64, 10.6, 24.26], [3.46, 3.63, 24.69], [2.39, 4.65, 25.45], [0.09, 2.3, 25.76], [1.5, 3.69, 26.42], [2.33, 11.27, 26.19], [1.91, 5.77, 6.77], [7.52, 13.42, 6.55], [0.24, 9.39, 7.23], [2.65, 7.03, 7.48], [1.55, 8.03, 8.24], [3.62, 6.45, 8.67], [-0.42, 9.66, 9.19], [-0.56, 5.47, 9.85], [1.03, 8.38, 10.3], [2.14, 10.22, 10.63], [0.33, 6.44, 10.81], [2.45, 7.63, 11.86], [-0.14, 9.3, 11.86], [1.77, 5.67, 12.29], [3.37, 8.64, 12.74], [2.45, 9.78, 13.47], [-0.58, 7.79, 13.88], [1.08, 5.79, 14.29], [0.16, 6.93, 15.03], [1.77, 9.9, 15.48], [3.67, 6.27, 15.9], [1.08, 7.95, 15.91], [3.19, 9.12, 17.04], [1.33, 5.41, 17.04], [2.5, 7.17, 17.47], [-0.6, 10.14, 17.92], [-0.78, 5.88, 18.65], [0.15, 9.28, 19.06], [1.82, 7.29, 19.47], [0.89, 8.43, 20.21], [3.24, 6.01, 20.66], [-0.3, 7.77, 21.08], [1.82, 9.45, 21.09], [-0.78, 10.64, 22.14], [2.13, 6.86, 22.31], [3.23, 8.69, 22.64], [0.86, 6.21, 23.1], [-0.02, 7.41, 23.76], [1.41, 5.25, 24.29], [2.7, 9.01, 24.71], [1.59, 10.02, 25.45], [-0.7, 7.68, 25.71], [0.68, 9.05, 26.4], [3.17, 5.89, 26.16], [6.62, 5.77, 6.77], [3.55, 8.03, 6.55], [4.94, 9.39, 7.23], [7.36, 7.03, 7.48], [6.26, 8.03, 8.24], [8.32, 6.45, 8.67], [4.28, 9.66, 9.19], [4.14, 5.47, 9.85], [5.74, 8.38, 10.3], [6.84, 10.22, 10.63], [5.04, 6.44, 10.81], [7.16, 7.63, 11.86], [4.57, 9.3, 11.86], [6.47, 5.67, 12.29], [8.08, 8.64, 12.74], [7.16, 9.78, 13.47], [4.12, 7.79, 13.88], [5.79, 5.79, 14.29], [4.86, 6.93, 15.03], [6.47, 9.9, 15.48], [8.37, 6.27, 15.9], [5.79, 7.95, 15.91], [7.89, 9.12, 17.04], [6.04, 5.41, 17.04], [7.21, 7.17, 17.47], [4.11, 10.14, 17.92], [3.92, 5.88, 18.65], [4.85, 9.28, 19.06], [6.52, 7.29, 19.47], [5.6, 8.43, 20.21], [7.94, 6.01, 20.66], [4.4, 7.77, 21.08], [6.52, 9.45, 21.09], [3.93, 10.63, 22.16], [6.84, 6.86, 22.31], [7.95, 8.69, 22.65], [5.56, 6.22, 23.08], [4.7, 7.42, 23.76], [6.08, 5.22, 24.25], [7.43, 9.04, 24.73], [6.33, 10.04, 25.47], [4.05, 7.69, 25.72], [5.42, 9.05, 26.42], [7.82, 5.88, 26.13], [5.88, 11.16, 6.77], [2.82, 13.42, 6.55], [5.68, 4.0, 7.23], [6.62, 12.43, 7.48], [5.52, 13.43, 8.24], [7.59, 11.84, 8.67], [5.02, 4.26, 9.19], [3.41, 10.86, 9.85], [5.0, 13.77, 10.3], [7.58, 4.82, 10.63], [4.3, 11.83, 10.81], [6.42, 13.02, 11.86], [5.3, 3.91, 11.86], [5.74, 11.06, 12.29], [7.34, 14.04, 12.74], [6.42, 15.17, 13.47], [3.38, 13.18, 13.88], [5.05, 11.19, 14.29], [4.13, 12.32, 15.03], [7.21, 4.51, 15.48], [7.64, 11.66, 15.9], [5.05, 13.34, 15.91], [7.16, 14.52, 17.04], [5.3, 10.8, 17.04], [6.47, 12.56, 17.47], [4.84, 4.75, 17.92], [3.19, 11.28, 18.65], [5.59, 3.89, 19.06], [5.79, 12.68, 19.47], [4.86, 13.82, 20.21], [7.21, 11.4, 20.66], [3.67, 13.16, 21.08], [5.79, 14.84, 21.09], [4.67, 5.24, 22.13], [6.1, 12.24, 22.32], [7.21, 14.08, 22.63], [4.83, 11.6, 23.11], [3.95, 12.8, 23.78], [5.37, 10.63, 24.3], [6.66, 14.39, 24.68], [7.05, 4.64, 25.42], [3.28, 13.06, 25.74], [4.68, 14.48, 26.39], [7.08, 11.29, 26.22], [4.67, 6.95, 47.21], [4.04, 10.46, 45.92], [3.79, 5.72, 45.51], [4.97, 8.42, 45.5], [7.13, 9.07, 45.11], [4.09, 7.19, 43.79], [7.27, 5.04, 42.12], [6.63, 8.58, 40.88], [0.09, 3.83, 40.41], [7.54, 6.53, 40.42], [3.41, 7.17, 39.94], [6.64, 5.32, 38.7], [6.23, 8.92, 37.02], [3.19, 7.07, 35.78], [5.33, 7.71, 35.3], [4.1, 5.03, 35.32], [6.24, 5.66, 34.84], [5.61, 9.21, 33.6], [2.57, 7.06, 32.1], [5.65, 5.23, 30.34], [7.8, 5.9, 29.99], [0.37, 3.25, 30.29], [4.91, 9.18, 29.92], [7.95, 7.66, 28.53], [7.07, 12.34, 47.21], [7.91, 5.07, 45.92], [6.19, 11.11, 45.51], [7.38, 13.81, 45.5], [0.86, 9.07, 45.11], [6.5, 12.58, 43.79], [0.99, 5.04, 42.12], [0.36, 8.58, 40.88], [2.5, 9.22, 40.41], [1.27, 6.53, 40.42], [5.81, 12.56, 39.94], [0.37, 5.32, 38.7], [-0.04, 8.92, 37.02], [5.6, 12.47, 35.78], [-0.94, 7.71, 35.3], [6.5, 10.42, 35.32], [-0.03, 5.66, 34.84], [-0.67, 9.21, 33.6], [4.96, 12.62, 31.83], [-0.5, 5.28, 30.83], [1.66, 5.86, 30.37], [2.77, 8.57, 30.4], [7.29, 14.69, 29.43], [1.86, 7.38, 28.69], [2.27, 1.55, 47.21], [1.64, 5.07, 45.92], [-0.08, 11.11, 45.51], [2.57, 3.03, 45.5], [4.73, 3.67, 45.11], [1.69, 1.8, 43.79], [3.4, 10.43, 42.12], [4.23, 3.19, 40.88], [4.9, 14.61, 40.41], [3.67, 11.93, 40.42], [1.0, 1.78, 39.94], [2.77, 10.72, 38.7], [3.83, 3.53, 37.02], [0.79, 1.68, 35.78], [2.93, 2.32, 35.3], [0.23, 10.42, 35.32], [2.37, 11.05, 34.84], [3.2, 3.82, 33.6], [0.0, 1.59, 31.81], [1.85, 10.63, 30.81], [3.99, 11.22, 30.31], [5.18, 13.99, 30.0], [2.53, 3.81, 29.86], [4.32, 12.54, 28.48]], "relaxed_positions_A": [[1.18, 11.16, 6.77], [8.26, 8.03, 6.55], [0.97, 4.0, 7.23], [1.92, 12.43, 7.48], [2.29, 2.64, 8.24], [2.88, 11.84, 8.67], [0.31, 4.26, 9.19], [-1.3, 10.86, 9.85], [1.77, 2.99, 10.3], [2.87, 4.82, 10.63], [1.07, 1.05, 10.81], [3.19, 2.23, 11.86], [0.6, 3.91, 11.86], [1.03, 11.06, 12.29], [4.11, 3.25, 12.74], [3.19, 4.39, 13.47], [0.15, 2.39, 13.88], [0.35, 11.19, 14.29], [0.89, 1.54, 15.03], [2.5, 4.51, 15.48], [2.94, 11.66, 15.9], [1.82, 2.55, 15.91], [3.92, 3.73, 17.04], [0.6, 10.8, 17.04], [1.77, 12.56, 17.47], [0.14, 4.75, 17.92], [-0.05, 0.49, 18.65], [0.88, 3.89, 19.06], [2.55, 1.9, 19.47], [1.63, 3.03, 20.21], [2.5, 11.4, 20.66], [0.43, 2.37, 21.08], [2.55, 4.05, 21.09], [-0.03, 5.23, 22.14], [1.39, 12.25, 22.31], [3.99, 3.3, 22.64], [0.13, 11.6, 23.09], [0.73, 2.01, 23.79], [0.66, 10.58, 24.23], [3.46, 3.63, 24.69], [2.39, 4.65, 25.44], [0.1, 2.3, 25.77], [1.51, 3.69, 26.41], [2.31, 11.29, 26.17], [1.91, 5.77, 6.77], [7.52, 13.42, 6.55], [0.24, 9.39, 7.23], [2.65, 7.03, 7.48], [1.55, 8.03, 8.24], [3.62, 6.45, 8.67], [-0.42, 9.66, 9.19], [-0.56, 5.47, 9.85], [1.03, 8.38, 10.3], [2.14, 10.22, 10.63], [0.33, 6.44, 10.81], [2.45, 7.63, 11.86], [-0.14, 9.3, 11.86], [1.77, 5.67, 12.29], [3.37, 8.64, 12.74], [2.45, 9.78, 13.47], [-0.58, 7.79, 13.88], [1.08, 5.79, 14.29], [0.16, 6.93, 15.03], [1.77, 9.9, 15.48], [3.67, 6.27, 15.9], [1.08, 7.95, 15.91], [3.19, 9.12, 17.04], [1.33, 5.41, 17.04], [2.5, 7.17, 17.47], [-0.6, 10.14, 17.92], [-0.78, 5.88, 18.65], [0.15, 9.28, 19.06], [1.82, 7.29, 19.47], [0.89, 8.43, 20.21], [3.24, 6.01, 20.66], [-0.3, 7.77, 21.08], [1.82, 9.45, 21.09], [-0.77, 10.64, 22.13], [2.13, 6.87, 22.3], [3.24, 8.69, 22.65], [0.87, 6.21, 23.1], [-0.01, 7.4, 23.77], [1.42, 5.23, 24.27], [2.71, 9.01, 24.71], [1.6, 10.02, 25.44], [-0.69, 7.67, 25.72], [0.68, 9.06, 26.39], [3.16, 5.9, 26.15], [6.62, 5.77, 6.77], [3.55, 8.03, 6.55], [4.94, 9.39, 7.23], [7.36, 7.03, 7.48], [6.26, 8.03, 8.24], [8.32, 6.45, 8.67], [4.28, 9.66, 9.19], [4.14, 5.47, 9.85], [5.74, 8.38, 10.3], [6.84, 10.22, 10.63], [5.04, 6.44, 10.81], [7.16, 7.63, 11.86], [4.57, 9.3, 11.86], [6.47, 5.67, 12.29], [8.08, 8.64, 12.74], [7.16, 9.78, 13.47], [4.12, 7.79, 13.88], [5.79, 5.79, 14.29], [4.86, 6.93, 15.03], [6.47, 9.9, 15.48], [8.37, 6.27, 15.9], [5.79, 7.95, 15.91], [7.89, 9.12, 17.04], [6.04, 5.41, 17.04], [7.21, 7.17, 17.47], [4.11, 10.14, 17.92], [3.92, 5.88, 18.65], [4.85, 9.28, 19.06], [6.52, 7.29, 19.47], [5.6, 8.43, 20.21], [7.94, 6.01, 20.66], [4.4, 7.77, 21.08], [6.52, 9.45, 21.09], [3.94, 10.63, 22.15], [6.83, 6.87, 22.3], [7.96, 8.69, 22.66], [5.57, 6.21, 23.08], [4.7, 7.41, 23.77], [6.09, 5.19, 24.22], [7.44, 9.03, 24.72], [6.34, 10.03, 25.47], [4.06, 7.69, 25.73], [5.43, 9.06, 26.41], [7.81, 5.89, 26.11], [5.88, 11.16, 6.77], [2.82, 13.42, 6.55], [5.68, 4.0, 7.23], [6.62, 12.43, 7.48], [5.52, 13.43, 8.24], [7.59, 11.84, 8.67], [5.02, 4.26, 9.19], [3.41, 10.86, 9.85], [5.0, 13.77, 10.3], [7.58, 4.82, 10.63], [4.3, 11.83, 10.81], [6.42, 13.02, 11.86], [5.3, 3.91, 11.86], [5.74, 11.06, 12.29], [7.34, 14.04, 12.74], [6.42, 15.17, 13.47], [3.38, 13.18, 13.88], [5.05, 11.19, 14.29], [4.13, 12.32, 15.03], [7.21, 4.51, 15.48], [7.64, 11.66, 15.9], [5.05, 13.34, 15.91], [7.16, 14.52, 17.04], [5.3, 10.8, 17.04], [6.47, 12.56, 17.47], [4.84, 4.75, 17.92], [3.19, 11.28, 18.65], [5.59, 3.89, 19.06], [5.79, 12.68, 19.47], [4.86, 13.82, 20.21], [7.21, 11.4, 20.66], [3.67, 13.16, 21.08], [5.79, 14.84, 21.09], [4.67, 5.24, 22.12], [6.1, 12.25, 22.31], [7.22, 14.08, 22.64], [4.84, 11.6, 23.11], [3.96, 12.79, 23.79], [5.39, 10.62, 24.28], [6.67, 14.39, 24.68], [7.05, 4.64, 25.41], [3.28, 13.07, 25.75], [4.68, 14.48, 26.38], [7.08, 11.29, 26.21], [4.64, 6.91, 47.19], [4.01, 10.43, 45.9], [3.76, 5.68, 45.48], [4.94, 8.39, 45.47], [7.1, 9.03, 45.08], [4.06, 7.16, 43.76], [7.23, 5.0, 42.1], [6.6, 8.55, 40.86], [0.06, 3.79, 40.38], [7.51, 6.5, 40.39], [3.38, 7.14, 39.92], [6.61, 5.29, 38.67], [6.2, 8.89, 37.0], [3.16, 7.04, 35.76], [5.3, 7.68, 35.28], [4.07, 4.99, 35.29], [6.21, 5.63, 34.82], [5.57, 9.17, 33.57], [2.57, 7.06, 32.08], [5.65, 5.23, 30.32], [7.8, 5.9, 29.97], [0.37, 3.25, 30.26], [4.91, 9.18, 29.91], [7.94, 7.66, 28.51], [7.04, 12.3, 47.19], [7.88, 5.04, 45.9], [6.16, 11.07, 45.48], [7.34, 13.78, 45.47], [0.83, 9.03, 45.08], [6.47, 12.55, 43.76], [0.96, 5.0, 42.1], [0.33, 8.55, 40.86], [2.46, 9.18, 40.38], [1.24, 6.5, 40.39], [5.78, 12.53, 39.92], [0.34, 5.29, 38.67], [-0.07, 8.89, 37.0], [5.57, 12.43, 35.76], [-0.97, 7.68, 35.28], [6.47, 10.38, 35.29], [-0.06, 5.63, 34.82], [-0.7, 9.17, 33.57], [4.96, 12.62, 31.82], [-0.5, 5.28, 30.8], [1.67, 5.86, 30.35], [2.77, 8.58, 30.38], [7.29, 14.68, 29.43], [1.86, 7.38, 28.67], [2.24, 1.52, 47.19], [1.61, 5.04, 45.9], [-0.11, 11.07, 45.48], [2.54, 2.99, 45.47], [4.7, 3.64, 45.08], [1.66, 1.76, 43.76], [3.36, 10.39, 42.1], [4.2, 3.16, 40.86], [4.87, 14.58, 40.38], [3.64, 11.89, 40.39], [0.97, 1.74, 39.92], [2.74, 10.68, 38.67], [3.8, 3.5, 37.0], [0.76, 1.65, 35.76], [2.9, 2.29, 35.28], [0.2, 10.38, 35.29], [2.34, 11.02, 34.82], [3.17, 3.78, 33.57], [0.01, 1.6, 31.79], [1.85, 10.63, 30.79], [3.99, 11.22, 30.29], [5.18, 13.99, 29.98], [2.53, 3.8, 29.84], [4.32, 12.53, 28.45]], "largest_force_eV_per_A": 0.067}, "run_times": ["structure search with the learned potential PET-MAD and D3 (248 atoms): 1,181 s on 16 vCPUs (AMD EPYC).", "r²SCAN+rVV10 potentials and edges of a bulk crystal in our DFT code, 2 runs (6 to 11 atoms): 6 to 7 s each on 16 vCPUs (AMD EPYC).", "HSE06 band edges of a bulk crystal in our DFT code, 2 runs (6 to 11 atoms): 8 to 11 s each on 16 vCPUs (AMD EPYC).", "r²SCAN+rVV10 relaxation of a slab in our DFT code, 3 runs (72 to 248 atoms): 145 to 866 s each on 16 vCPUs (Intel Xeon).", "r²SCAN+rVV10 single point of a slab in our DFT code, 3 runs (72 to 248 atoms): 45 to 249 s each on 16 vCPUs (Intel Xeon)."]}